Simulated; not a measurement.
{"property": "nucleation of a metal on a surface: a small cluster, flat against heaped", "metal": "Nb", "atoms": 6, "substrate": "α-cristobalite SiO₂(101) with 2.4 OSiMe₃ and 2.4 OH per nm²", "series": ["Nb clusters on α-cristobalite SiO₂(101) with 2.4 OSiMe₃ and 2.4 OH per nm², by the number of atoms", "Clusters of 6 atoms on α-cristobalite SiO₂(101) with 2.4 OSiMe₃ and 2.4 OH per nm², by the metal", "Clusters of 6 Nb atoms, by the substrate"], "slab": "The slab was cut from the bulk crystal, with two sheets of tetrahedra. Its lowest layers are held at the bulk's places, and their cut bonds are capped with H. Its top was annealed with the learned potential PET-MAD-S 1.6, and r²SCAN+rVV10 then chose among several forms. SiMe₃ took the place of H in half of the silanols. Its cell has 160 atoms. The groups are crowded, and this is one of several ways to place them.", "method": "Plane-wave PAW DFT, with a dipole correction, a 2×2 k-mesh and 0.03 eV of Gaussian smearing, from which the energies are extrapolated to none. r²SCAN+rVV10 (cutoff 570 eV) chose the structures. PBEsol (510 eV) and rev-vdW-DF2 (510 eV) relaxed those again wherever they give a value, with no wider search. All are on r²SCAN+rVV10's lattice. HSE06+D3(BJ) (510 eV) gives single points on r²SCAN+rVV10's structures. In the DFT code each final energy had a search for lower electronic states with collinear spins, which doesn't try every magnetic order. There is no spin–orbit, zero-point or thermal term, and no vibrations were calculated. The free atom is in each method's lowest state, which needn't be the real atom's.", "search": "The learned potentials PET-MAD-S v1.6.0 and PET-OMat-S v1.0.0 (with D3) and a third one relaxed 650 random, grown and altered starts, some of them as deep as the lone adatom, and any that split or came within 4.3 Å of its periodic image was dropped. r²SCAN+rVV10 at 450 eV on a 1×1 k-mesh shifted off Γ began to relax 40 of their low structures, and went on with 18, of which 8 had the full settings. A potential also chose some of the relaxations' steps, but every structure here ends on DFT's own forces (at most 0.06 eV/Å, or 0.08 in the other relaxed methods).", "definitions": "A cluster is heaped if an atom sits on top of others, or stands over 1.2 Å above one and clearly further from the slab, so an upright one counts. Any other is called flat, and can be tilted, puckered or even three-dimensional. Either may be a saddle. One under which a bond of the slab has parted counts apart, as reacted. Reactions, alloying and defects weren't searched for. But for their difference, the energies are of the lower of flat and heaped, and a positive binding is a gain.", "known_errors": "This method missed our own marks against measurements. In r²SCAN+rVV10, dimers' binding on metals had a median error of 47% (0.09 eV; always guessing the measured median gives 34%), too strong in 6 of 14, with the right sign in 10 of 11 changes over 0.1 eV. Lone atoms' binding, nearly all on metals, had a median error of 26% (0.53 eV; always guessing the measured median gives 15%), too strong in 21 of 26, with the right sign in 48 of 62 changes over 0.1 eV. Whether the flat cluster of six is the lower gave the observed wetting in 50 of 59 pairs, and wrongly said 'wets' in 9 and 'does not wet' in 0, while guessing that metals alone are wetted gets 50. No nitride, silica or passivated face was among these. A search of twice the effort from another seed, on 25 random pairs of this sort, ended over 0.1 eV lower for 8 of 129 structures and as much higher for 1 (by at most 1.2 eV, or 11% of that one's binding against free atoms). It found 6 forms that the first hadn't, and missed 3. With a denser mesh (and a metal one layer thicker) or a wider sheet, the binding per atom of 12 clusters of four against free atoms moved by at most 0.09 eV (2%). Heaped less flat moved by at most 0.11 eV (10% of its mean size), but for one case whose new search missed the lowest heap, by 2.0 eV.", "doubts": ["Some of these results are doubtful; see the notes after them."], "note": "Its flat form's atoms differ in height by 1.3 Å, so that form isn't a level layer.", "energies_eV": {"heaped less flat, for the whole cluster (positive if flat is lower)": {"r²SCAN+rVV10": -3.25, "HSE06+D3(BJ)": -3.37}, "binding per atom, against lone adatoms": {"r²SCAN+rVV10": 3.04, "PBEsol": 4.06, "rev-vdW-DF2": 3.71, "HSE06+D3(BJ)": 2.94}, "binding of the last atom, against a lone adatom": {"r²SCAN+rVV10": 4.07, "PBEsol": 5.11, "rev-vdW-DF2": 4.7}, "energy per atom over the bulk metal": {"r²SCAN+rVV10": 2.7, "PBEsol": 2.7, "rev-vdW-DF2": 2.63}, "binding per atom, against free atoms": {"r²SCAN+rVV10": 4.06, "PBEsol": 5.01, "rev-vdW-DF2": 4.71, "HSE06+D3(BJ)": 4.01}, "binding against two clusters, of 4 and 2 atoms": {"r²SCAN+rVV10": 5.1, "HSE06+D3(BJ)": 5.22}, "binding against two clusters, of 3 and 3 atoms": {"r²SCAN+rVV10": 5.77, "PBEsol": 5.87, "rev-vdW-DF2": 5.8}}, "agreement_on_the_sign": {"heaped less flat, for the whole cluster (positive if flat is lower)": "all 2 methods agree", "binding per atom, against lone adatoms": "all 4 methods agree"}, "changes_of_form": ["In PBEsol the flat cluster reacted with the surface.", "In rev-vdW-DF2 the flat cluster reacted with the surface."], "reacted_over_the_lowest_intact_in_r²SCAN+rVV10_eV": -4.29, "structures_in_r²SCAN+rVV10": {"surface_cell_ang": [[12.86, 0.0], [-2.05, 12.69]], "flat": {"shape": "three-dimensional", "raised_atoms": 0, "distances_between_neighbours_ang": [2.13, 2.26, 2.3, 2.41, 2.67, 2.72, 2.73, 2.75, 2.91], "each_atom's_nearest_in_the_slab_ang": ["O 2.18, H 2.40", "H 2.39, O 2.43", "H 2.43, O 2.51, H 2.53, Si 2.62", "H 2.64, O 2.64, H 2.71", "O 2.42, H 2.67", "O 2.41"], "heights_over_the_clean_slab's_highest_atom_but_H_ang": [-1.59, -2.07, -2.48, -1.2, -2.31, -1.57], "largest_move_of_a_slab_atom_but_H_ang": 1.93, "bader_charge_e": 1.7, "atoms'_Hirshfeld_moments_muB": [0.2, -0.1, 0.3, -0.5, -0.5, 0.7], "moment_of_the_cell_muB": 0.0, "highest_filled_and_lowest_empty_level_on_the_mesh_from_the_vacuum_eV": [-3.0, -2.27], "binding_within_the_cluster_lifted_off_and_frozen_eV": 18.58, "binding_of_that_frozen_cluster_to_the_slab_eV": 2.52, "distance_to_its_periodic_image_ang": 8.2, "atoms_from_its_middle_ang": ["Nb 1.24 0.07 0.28", "Nb 0.01 -2.31 -0.20", "Nb -1.25 -0.30 -0.61", "Nb 2.12 -1.98 0.67", "Nb -0.07 2.35 -0.44", "Nb -2.06 2.17 0.30"], "nearest_slab_atoms_ang": ["O 2.13 0.42 -1.68", "H -0.97 -3.16 1.81", "H 2.18 1.38 -1.50", "O -3.40 3.40 -1.27", "O 0.47 4.68 -0.87", "O -0.01 -3.38 -2.38", "H -2.98 -0.42 1.10", "O -1.21 -0.30 -3.12", "H -2.81 -2.05 0.34", "Si 0.48 0.19 -2.52", "H 3.42 -1.22 -1.50", "O 3.73 -2.15 -1.42", "H 1.72 -4.65 0.65", "H 2.10 2.58 1.43", "H -3.98 4.05 -0.86", "C -3.42 -1.45 1.04", "O -1.55 -4.78 -0.84", "H -4.73 0.92 -0.44", "C -0.99 -4.27 1.92", "O -3.70 -0.33 -2.46", "H 2.56 3.88 0.33", "H 0.04 -4.60 1.98", "Si -2.62 0.37 -3.47", "H -2.89 5.30 0.49", "Si -1.32 -4.37 -2.38", "H 5.43 -2.13 0.96", "H 0.54 4.21 2.27"]}, "heaped": {"shape": "three-dimensional", "raised_atoms": 2, "distances_between_neighbours_ang": [2.29, 2.35, 2.47, 2.52, 2.58, 2.63, 2.63, 2.69, 2.76, 2.93, 2.96, 3.03], "each_atom's_nearest_in_the_slab_ang": ["O 2.43, Si 2.55, O 2.60", "H 2.28, O 2.41, O 2.71", "H 2.91, H 3.26", "O 2.11, H 2.16, H 2.34", "H 3.18, H 3.26, H 3.44", "O 2.66, O 2.86, H 2.86, Si 2.98"], "heights_over_the_clean_slab's_highest_atom_but_H_ang": [-2.61, -2.13, -0.24, -2.0, -0.38, -2.38], "largest_move_of_a_slab_atom_but_H_ang": 2.83, "bader_charge_e": 1.57, "atoms'_Hirshfeld_moments_muB": [0.0, 0.3, 0.1, 0.0, -0.4, -0.1], "moment_of_the_cell_muB": 0.0, "highest_filled_and_lowest_empty_level_on_the_mesh_from_the_vacuum_eV": [-2.76, -2.0], "binding_within_the_cluster_lifted_off_and_frozen_eV": 21.35, "binding_of_that_frozen_cluster_to_the_slab_eV": 3.01, "distance_to_its_periodic_image_ang": 9.2, "atoms_from_its_middle_ang": ["Nb 1.64 -0.43 -0.98", "Nb -0.27 -2.18 -0.51", "Nb 0.35 -0.46 1.38", "Nb 0.74 1.85 -0.38", "Nb -1.07 1.41 1.24", "Nb -1.38 -0.19 -0.76"], "nearest_slab_atoms_ang": ["O -0.11 2.44 -2.21", "H 2.05 2.32 1.27", "H -1.19 -2.93 1.45", "H 2.30 3.56 -0.10", "O 0.07 -3.08 -2.72", "O 1.30 -0.76 -3.37", "Si 0.46 0.79 -2.89", "O 3.70 -1.83 -1.72", "C 2.73 3.07 0.78", "O -1.09 0.27 -3.36", "O -1.15 -4.66 -1.13", "H 0.34 -3.88 1.56", "H -1.06 2.61 -2.32", "C -0.75 -3.94 1.58", "O -3.54 0.01 -2.61", "H -3.94 0.82 0.01", "H 4.32 -1.97 -1.00", "O 0.71 4.97 -1.05", "Si -0.67 -4.54 -2.66", "H 1.32 -5.03 -0.25", "Si -2.57 0.82 -3.66", "H -3.24 -2.09 1.32", "Si 1.09 -2.29 -3.75"]}, "reacted": {"shape": "three-dimensional", "distances_between_neighbours_ang": [2.26, 2.4, 2.54, 2.55, 2.56, 2.63, 2.65, 2.79, 2.82, 2.88, 2.91, 3.04], "each_atom's_nearest_in_the_slab_ang": ["H 2.06", "H 1.90, O 2.30", "H 1.96, O 2.16", "H 1.95, H 1.98, O 2.09", "H 2.82", "O 2.11, H 2.18"], "heights_over_the_clean_slab's_highest_atom_but_H_ang": [0.69, -1.43, -1.57, -1.74, 0.54, -1.74], "slab_bonds_parted": {"H–O": 2}, "largest_move_of_a_slab_atom_but_H_ang": 1.43, "bader_charge_e": 2.86, "atoms'_Hirshfeld_moments_muB": [0.0, 0.0, 0.0, 0.0, 0.0, 0.0], "moment_of_the_cell_muB": 0.0, "highest_filled_and_lowest_empty_level_on_the_mesh_from_the_vacuum_eV": [-2.99, -2.08], "distance_to_its_periodic_image_ang": 8.9, "atoms_from_its_middle_ang": ["Nb -1.06 0.31 1.57", "Nb 0.55 1.41 -0.56", "Nb -0.53 -1.29 -0.69", "Nb -1.92 0.85 -0.86", "Nb 0.85 -0.89 1.41", "Nb 2.11 -0.39 -0.87"], "nearest_slab_atoms_ang": ["H -0.38 0.82 -2.11", "H -2.19 -0.76 0.20", "O -3.00 1.94 -2.28", "O 0.97 -1.55 -2.22", "H 2.99 0.81 0.72", "H -1.75 -3.13 -0.16", "H 1.27 2.56 1.27", "O 0.79 3.34 -1.78", "H -1.03 -3.35 -1.83", "O 4.41 0.11 -1.88", "H 4.04 -0.66 0.84", "C 4.06 0.43 0.77", "H -1.45 3.31 0.29", "C -1.69 -3.77 -1.06", "C 1.61 3.56 0.90", "Si 0.61 4.39 -0.45", "H 2.68 3.50 0.67", "Si -2.91 1.69 -3.85", "H 0.46 -4.14 0.93", "Si 5.12 1.03 -0.64", "O -2.05 0.35 -4.17"]}}, "states_in_HSE06+D3(BJ)": {"flat": {"moment_of_the_cell_muB": 0.0, "highest_filled_and_lowest_empty_level_on_the_mesh_from_the_vacuum_eV": [-3.05, -2.0]}, "heaped": {"moment_of_the_cell_muB": 0.0, "highest_filled_and_lowest_empty_level_on_the_mesh_from_the_vacuum_eV": [-2.85, -1.7]}, "clean slab": {"band_edges_from_the_vacuum_on_a_2x2_mesh_through_Gamma_eV": [-7.51, -0.78]}, "D3's_part_of_heaped_less_flat_which_can_jump_with_coordination_eV": 0.26}, "lone_adatom": {"binding_against_the_free_atom_eV": {"r²SCAN+rVV10": 1.02, "PBEsol": 0.94, "rev-vdW-DF2": 1.0, "HSE06+D3(BJ)": 1.07}, "in_r²SCAN+rVV10": {"each_atom's_nearest_in_the_slab_ang": ["O 2.30"], "heights_over_the_clean_slab's_highest_atom_but_H_ang": [-1.72], "largest_move_of_a_slab_atom_but_H_ang": 0.22, "bader_charge_e": 0.21, "atoms'_Hirshfeld_moments_muB": [4.3], "moment_of_the_cell_muB": 5.0, "highest_filled_and_lowest_empty_level_on_the_mesh_from_the_vacuum_eV": [-3.05, -1.76]}}, "free_atom's_unpaired_electrons": {"r²SCAN+rVV10": 5.0, "PBEsol": 5.0, "rev-vdW-DF2": 5.0, "HSE06+D3(BJ)": 5.0}, "bulk_metal_cohesive_energy_eV": {"r²SCAN+rVV10": 6.76, "PBEsol": 7.7, "rev-vdW-DF2": 7.34}, "clean_slab_in_r²SCAN+rVV10": {"band_edges_from_the_vacuum_on_a_2x2_mesh_through_Gamma_eV": [-6.86, -0.93]}, "other_runs": "Those of the lone adatom, the clean slab and the other references are in this pair's record of two atoms, and each smaller cluster's in its own.", "notes_on_the_results": {"doubts": ["The lone adatom lies 1.7 Å below the slab's highest atom but H, and so in the surface or a hollow of it.", "Under the flat cluster of 5, a slab atom over 4.5 Å away moved by 2.0 Å, so its energy may include a change of the surface itself.", "An atom of the flat cluster of 5 lies 2.9 Å below the slab's highest atom but H, and so in the surface or a hollow of it.", "Under the heaped cluster of 5, a slab atom over 4.5 Å away moved by 0.9 Å, so its energy may include a change of the surface itself.", "An atom of the heaped cluster of 5 lies 2.6 Å below the slab's highest atom but H, and so in the surface or a hollow of it.", "Under the flat cluster, a slab atom over 4.5 Å away moved by 1.0 Å, so its energy may include a change of the surface itself.", "An atom of the flat cluster lies 2.5 Å below the slab's highest atom but H, and so in the surface or a hollow of it.", "Under the heaped cluster, a slab atom over 4.5 Å away moved by 2.5 Å, so its energy may include a change of the surface itself.", "An atom of the heaped cluster lies 2.6 Å below the slab's highest atom but H, and so in the surface or a hollow of it.", "With 1, 2, 3, 4, 5 and 6 Nb a reacted structure lies lower in r²SCAN+rVV10, so the intact ones that the energies use are only metastable.", "The program questioned the state or energy of the flat cluster of 5 in r²SCAN+rVV10 (unconfirmed_state), the free atom in PBEsol (fractionally_occupied_shell) and the free atom in rev-vdW-DF2 (fractionally_occupied_shell)."]}, "run_times": ["relaxations with a learned potential, and not DFT, 5 runs (166 atoms): 2 to 58 s each on one shared H100.", "search for a cluster's structures on the learned potential PET-MAD-S v1.6.0 (166 atoms): 2,734 s on 8 vCPUs (AMD EPYC).", "search for a cluster's structures on the learned potential PET-OMat-S v1.0.0 (166 atoms): 1,659 s on 8 vCPUs (AMD EPYC).", "r²SCAN+rVV10 points of a first look at a cluster, in the DFT code, 4 runs (166 atoms): 18 to 33 s each on one H100.", "r²SCAN+rVV10 points of a first look at a cluster (first steps chosen on PET-MAD-S v1.6.0, corrected to them), in the DFT code, 19 runs (166 atoms): 28 to 60 s each on one H100.", "r²SCAN+rVV10 points of a first look at a cluster (first steps chosen on PET-OMat-S v1.0.0, corrected to them), in the DFT code, 16 runs (166 atoms): 24 to 43 s each on one H100.", "r²SCAN+rVV10 points that relax a cluster, in the DFT code, 4 runs (166 atoms): 26 to 53 s each on one H100.", "r²SCAN+rVV10 points that relax a cluster (first steps chosen on PET-MAD-S v1.6.0, corrected to them), in the DFT code, 6 runs (166 atoms): 53 to 133 s each on one H100.", "r²SCAN+rVV10 points that relax a cluster (first steps chosen on PET-OMat-S v1.0.0, corrected to them), in the DFT code, 7 runs (166 atoms): 34 to 134 s each on one H100.", "relaxation of a cluster on the slab, with no result as it stopped with an error: 9 s on one H100.", "r²SCAN+rVV10 points that relax a cluster (first steps chosen on PET-MAD-S v1.6.0, corrected to them), in the DFT code (166 atoms): 1,342 s on 8 vCPUs (AMD EPYC 9755).", "r²SCAN+rVV10 points that relax a cluster, with the search for lower states, in the DFT code, 2 runs (166 atoms): 63 to 68 s each on one H100.", "r²SCAN+rVV10 points that relax a cluster, with the search for lower states (first steps chosen on PET-MAD-S v1.6.0, corrected to them), in the DFT code, 5 runs (166 atoms): 50 to 126 s each on one H100.", "search for a cluster's structures at the lone adatom's depth, on the learned potential PET-MAD-S v1.6.0, 3 runs (166 atoms): 636 to 851 s each on 16 vCPUs (AMD EPYC, Intel Xeon).", "search for a cluster's structures at the lone adatom's depth, on the learned potential PET-OMat-S v1.0.0, 3 runs (166 atoms): 738 to 803 s each on 16 vCPUs (AMD EPYC).", "r²SCAN+rVV10 points that relax a cluster, with the search for lower states (first steps chosen on PET-OMat-S v1.0.0, corrected to them), in the DFT code (166 atoms): 64 s on one H100.", "PBEsol points that relax a cluster, with the search for lower states (first steps chosen on PET-MAD-S v1.6.0, corrected to them), in the DFT code (166 atoms): 110 s on one H100.", "PBEsol points that relax a cluster, with the search for lower states, in the DFT code, 2 runs (166 atoms): 43 to 70 s each on one H100.", "rev-vdW-DF2 points that relax a cluster, with the search for lower states (first steps chosen on PET-MAD-S v1.6.0, corrected to them), in the DFT code (166 atoms): 172 s on one H100.", "HSE06+D3(BJ) single point of a cluster on its slab, with the search for lower states, in the DFT code, 2 runs (166 atoms): 97 to 189 s each on one H100.", "r²SCAN+rVV10 single points of a cluster lifted off its slab, with the search for lower states, in the DFT code, 2 runs (6 atoms): 20 s each on one H100.", "PBEsol points that relax a cluster, with the search for lower states (first steps chosen on PET-OMat-S v1.0.0, corrected to them), in the DFT code (166 atoms): 99 s on one H100.", "rev-vdW-DF2 points that relax a cluster, with the search for lower states (first steps chosen on PET-OMat-S v1.0.0, corrected to them), in the DFT code (166 atoms): 106 s on one H100."]}